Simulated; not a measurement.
{"series": "Adsorption of the dimethylaminosilanes on β-Si₃N₄(0001) with 6.0 F and 6.0 NH per nm²", "what_changes": "the number of amino groups", "about": "These values are gathered from the members' own records, and the series may have further members that aren't given here. A pair of members is compared in the methods that have both. The methods disagree on it if two put it in opposite orders, each by more than any stated margin, and it's otherwise too close to tell if one is within that margin. Signs are counted likewise. A percentage is null where the mean size is within the margin. Agreement between methods doesn't show that they're right.", "quantities": [{"quantity": "adsorption energy, in eV", "methods_and_checks": ["Plane-wave PAW DFT, with one adsorbate in a periodic slab's cell. A learned potential proposed the poses, r²SCAN+rVV10 relaxed the best, and the other functionals took its lowest structure, which they relaxed again on metals and left as it was elsewhere, so another form may be lower in them. Each value is for the lowest structure found in which the adsorbate stays whole, counted from the clean slab and the free adsorbate, and is negative for binding. A member that reacted in every start, or in effect in its lowest structure, is missing. Reactions weren't searched for and no barrier was calculated, so a member with no remark on a lower product may be only metastable too. Members can also differ in their cell, as each one's coverage shows, and unlike surfaces in their slab's thickness and in how fully they're ended."], "members": [{"member": "SiH4", "note": "0.7 per nm²; no bond to the surface; its class is unchecked against measurements", "r²SCAN+rVV10": -0.26, "rev-vdW-DF2": -0.23, "RPBE-D3": -0.25, "HSE06-D3": -0.31, "ωB97M-V": -0.29}, {"member": "SiH3(NMe2)", "note": "0.7 per nm²; no bond to the surface; its class is unchecked against measurements", "r²SCAN+rVV10": -0.51, "rev-vdW-DF2": -0.44, "RPBE-D3": -0.46, "HSE06-D3": -0.57, "ωB97M-V": -0.56}, {"member": "SiH(NMe2)3", "note": "0.7 per nm²; no bond to the surface; its class is unchecked against measurements", "r²SCAN+rVV10": -0.72, "rev-vdW-DF2": -0.57, "RPBE-D3": -0.62, "HSE06-D3": -0.73, "ωB97M-V": -0.77}], "agreement": {"margin": 0.05, "all methods": {"on_each_member's_sign": {"agree": 3, "disagree": 0}, "on_each_pair's_order": {"agree": 3, "disagree": 0}}, "rev-vdW-DF2 against r²SCAN+rVV10": {"on_each_member's_sign": {"agree": 3, "disagree": 0}, "on_each_pair's_order": {"agree": 3, "disagree": 0}, "mean_difference": 0.0833, "mean_absolute_difference_as_percent_of_the_mean_size": 16.8, "mean_absolute_difference_in_changes_between_members_as_percent_of_their_mean_size": 26.1}, "RPBE-D3 against r²SCAN+rVV10": {"on_each_member's_sign": {"agree": 3, "disagree": 0}, "on_each_pair's_order": {"agree": 3, "disagree": 0}, "mean_difference": 0.0533, "mean_absolute_difference_as_percent_of_the_mean_size": 10.7, "mean_absolute_difference_in_changes_between_members_as_percent_of_their_mean_size": 19.6}, "HSE06-D3 against r²SCAN+rVV10": {"on_each_member's_sign": {"agree": 3, "disagree": 0}, "on_each_pair's_order": {"agree": 3, "disagree": 0}, "mean_difference": -0.04, "mean_absolute_difference_as_percent_of_the_mean_size": 8.1, "mean_absolute_difference_in_changes_between_members_as_percent_of_their_mean_size": 10.9}, "ωB97M-V against r²SCAN+rVV10": {"on_each_member's_sign": {"agree": 3, "disagree": 0}, "on_each_pair's_order": {"agree": 3, "disagree": 0}, "mean_difference": -0.0433, "mean_absolute_difference_as_percent_of_the_mean_size": 8.7, "mean_absolute_difference_in_changes_between_members_as_percent_of_their_mean_size": 4.3}}}]}